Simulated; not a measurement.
{"formula": "Hf6VIr5", "space_group": "Cmmm", "property": "Bader charges", "method": {"name": "r²SCAN, with Bader's analysis of the density", "program": "our DFT code", "known_error": "In our tests on over 100 crystals, our DFT code's and VASP's mean charges of an element differed by 0.01 e in the median, and by about 0.3 e at most, in perchlorates, where our DFT code's match a calculation with all the electrons."}, "notes": ["Sites are numbered by element in the order of the structure's list, and are given only where an element's atoms differ by 0.05 e or more.", "A Bader charge is not an oxidation state: in a salt it's usually smaller, and in an alloy it also counts how the atoms share the space.", "Our own script averages the atoms' charges, and gives any maximum of the density on a bond between two like atoms of a non-metal or metalloid to those atoms.", "Electrons between the atoms, as in an electride, count as an atom's unless the density has a maximum there.", "The values leave out spin–orbit coupling."], "caution": "The crystal's structure or ground state is in some doubt; see the notes after the results.", "values": {"mean_charges_e": {"Hf": 1.59, "V": 0.01, "Ir": -1.91}, "charges_of_unlike_sites_e": {"Hf1": 1.51, "Hf2": 1.63, "Ir1": -1.99, "Ir2": -2.09, "Ir3": -1.68}, "mean_basin_volumes_Å3": {"Hf": 12.9, "V": 14.2, "Ir": 23.0}}, "structure": {"cell": {"a": 4.548, "b": 13.662, "c": 6.666}, "sites": [["Hf", "4k", 0, 0, 0.2472], ["Hf", "8n", 0, 0.3342, 0.2486], ["V", "2b", 0.5, 0, 0], ["Ir", "2c", 0.5, 0, 0.5], ["Ir", "4i", 0, 0.1673, 0], ["Ir", "4j", 0, 0.168, 0.5]], "relaxed_in": "r²SCAN", "starting_structure": "a guess, made by putting other elements into a known structure and scaling its cell"}, "ground_state": {"method": "r²SCAN", "program": "our DFT code", "energy_above_hull_meV_per_atom": 73, "magnetic_order": "antiferromagnetic", "kind_of_order_is_decided_in_this_method": false}, "notes_on_the_results": {"notes": ["The remaining notes are on the crystal's structure and ground state.", "The magnetic order is undecided, since the lowest states are too close to rank with confidence. Only some starts reach its moments, and DFT often gives such a metal moments that the real one lacks, so this one's may not be real."]}, "run_times": {"this_property": ["Our DFT code, r²SCAN single point with Bader charges (24 atoms, 216 k-points, spin-polarised): 84 s on 16 vCPUs (AMD EPYC)."]}}